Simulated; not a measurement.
{"material": "P-3m1 NiTe₂(0001) on Fd-3m Si(111)", "family": "metals on semiconductors and insulators", "design": {"substrate": "Si", "film": "NiTe2", "fit": 1}, "method": "One abrupt interface between two stoichiometric slabs in vacuum, at 0 K, with the film strained to the substrate. Indices are on the axes of each space group's standard setting. Each crystal was relaxed beforehand in r²SCAN+rVV10 in VASP. The learned potential PET-MAD ranked its faces and endings, and with D3 chose the arrangement, and but for magnetic metals and some other magnets set the film's thinning and inner displacements and each slab's far face, which DFT holds as they are. r²SCAN+rVV10 in our DFT code (PAW, 480 eV, dipole correction) relaxed up to 6 Å on each side of the interface, and the same atoms of each slab alone, for up to three pairs of endings. The values are those of the pair with the highest work of separation less the cost of its two cuts, which is the potential's less what the bare slabs gain in DFT. A bare slab of diamond, Si, Ge or SiC is then run again, as a single point, from parallel spins on its atoms that lack a fourth neighbour. If that lowers it by over 0.02 J/m², the joined cell is run from the same start. A cell that spin lowers by over 0.005 J/m², and leaves with a force of over 0.3 eV/Å, is relaxed again with it, and each cell's lowest state counts. That is done for the first pair of endings, and for any other that trails it by less than the first's bare slabs gain plus 0.15 J/m², and their ranking then counts each joined cell's gain too. Band edges are those of the unstrained bulk crystals in HSE06, plus any spin–orbit shift, lined up by the atoms' potentials in each slab's middle, and followed to the interface along any field there.", "check_against_measurements": {"summary": "The barriers were compared with published measurements on 249 pairs, whatever face was measured and with a pair's two barriers related by its measured gap, and were 0.45 eV off for electrons and 0.53 for holes (root mean square), with the largest misses on wide gaps. Their differences between two substrates under one metal beat predicting none, though for electrons only narrowly without the gaps of over 5 eV, but those between two metals on one substrate didn't: they were 0.44 eV off against 0.38, though 70% of those measured at 0.2 eV or more had the right sign. The works were compared with those of 62 pairs, mostly from liquid drops on ceramics or glass and then raised by 28% (the median by which the solid metals' calculated surface energies exceed their liquids' measured surface tensions), and were 0.76 J/m² too high on average, most of all on nitrides, SiC and diamond, and their differences were worse than predicting none (1.04 against 0.54 J/m²). The dipole is unchecked. Where two metals' barriers were calculated to differ by 0.65 eV or more, the measured difference was typically a third of that, so a ranking of metals is the calculation's, and may not hold in real contacts. The 25 electron barriers that were calculated at 0.6 eV or less, with 1.5 eV or more for holes, were 0.5 eV too low on average. About a fifth of the library was added after this comparison: most of its magnets, ordered alloys and semimetals, every crystal of over 24 atoms, and those with Pr, Nd or a noble gas. Eleven electron barriers with those metals, seven of them Cr's, were then 0.77 eV off, or 0.43 without Cr on BN, which was 2.2 eV too low. Three more were stopped unfinished.", "properties": {"electron barrier": {"bar": "missed, with an error in a change of substrate of 0.63 eV, against a bar of 0.40 and 1.31 for predicting no change", "least_change_taken_as_resolved": "0.65 eV"}, "hole barrier": {"bar": "missed, with an error in a change of substrate of 0.80 eV, against a bar of 0.40 and 1.71 for predicting no change", "least_change_taken_as_resolved": "0.8 eV"}}, "failed": {"a barrier's change between two metals on one substrate": "an error of 0.44 eV, against a bar of 0.40 and 0.38 for predicting no change", "work of separation": "an error in a change of 1.04 J/m², against a bar of 0.45 and 0.54 for predicting no change"}}, "known_limit": "Against measurements of liquid metals on crystals with a gap, this method's works of separation did worse than predicting no change. They are those of ideal, clean faces, and can be many times the measured ones, above all on diamond, SiC and nitrides. Our DFT code often warns that a k-mesh, which is shifted off Γ, lacks the crystal's symmetry. For 107 bulk crystals with that warning, the HSE06 gaps were within 0.1 eV of VASP's. Its effect on the slabs is untested.", "warnings": ["Nothing tests how far the two crystals would react in time, or whether this interface could be grown. Other faces, endings or oxygen contents can give very different values."], "caution": "Some of these results are doubtful; see the notes after them.", "substrate": {"formula": "Si", "space_group": "Fd-3m", "lattice_lengths_A": [5.431, 5.431, 5.431], "face": "(111)", "cells_in_the_ending": 1, "outer_planes_before_relaxing": "Si, Si at 0.8 Å", "hse06_gap_eV": 1.12, "r2scan_rvv10_gap_without_spin_orbit_coupling_eV": 0.72, "spin_orbit_coupling_included": false, "bare_ionisation_energy_eV": 5.18, "bare_electron_affinity_eV": 4.06}, "film": {"formula": "NiTe2", "space_group": "P-3m1", "lattice_lengths_A": [3.849, 3.849, 5.288], "face": "(0001)", "cells_in_the_ending": 1, "outer_planes_before_relaxing": "Te, Ni at 1.3 Å, Te at 2.6 Å", "on_the_relaxed_bare_face": "each element's outermost atom lies at a depth of 0.0 Å for Te and 1.3 Å for Ni", "note": "The lattice lengths are the unstrained crystal's, and the bare levels the strained film's.", "bare_work_function_eV": 4.69}, "fit": "1 cell of NiTe₂(0001) on 1 of Si(111), with [1-210] along [10-1], in 12.8 Å² and 26 atoms; the film is strained by −0.2% and −0.2% in the plane and +0.4% along its normal", "values": {"electron_barrier_eV": 0.14, "hole_barrier_eV": 0.97, "work_of_separation_J_per_m2": 1.56, "shortest_distance_across_A": 2.61, "interface_dipole_eV": 0.49}, "standard_errors": {"electron_barrier_eV": 0.2, "hole_barrier_eV": 0.2, "interface_dipole_eV": 0.2}, "definitions": {"electron_barrier_eV": "The substrate's conduction edge less the Fermi level.", "hole_barrier_eV": "The Fermi level less the substrate's valence edge.", "work_of_separation_J_per_m2": "The energy to part the interface into two relaxed slabs, with the film still strained.", "shortest_distance_across_A": "The shortest distance between an atom of the substrate and one of the film.", "interface_dipole_eV": "How far joining raises the film's levels against the substrate's, from where a common vacuum level puts them.", "standard_errors": "Rough allowances for tied endings, a field in a slab, charge in r²SCAN's bands or a semimetal's gap on the k-mesh. They aren't statistical, and leave out the method's own error."}, "search": ["the learned potential PET-MAD, with D3's dispersion, relaxed 32 placings, and has a work of separation of 1.60 J/m² for this one", "Si ends, before relaxing and in one cell of its face, in Si, Si at 0.8 Å", "NiTe₂ ends, before relaxing and in one cell of its face, in Te, Ni at 1.3 Å, Te at 2.6 Å", "the far face of Si, away from the interface, is capped with hydrogen, which the count of atoms includes"], "other_endings": [], "bonding": "shortest distance across 2.61 Å (Te–Si, the film's atom first); contacts within 1.17 times their covalent radii and 0.7 Å of both atoms' shortest: Te–Si 7.8 per nm² at 2.61 Å", "structure": {"cell_A": [[3.84, 0.0, 0.0], [-1.92, 3.326, 0.0], [0.0, 0.0, 53.76]], "symbols": "Si Si Si Si Si Si Si Si Si Si Si Si Si Si Si Si H Te Ni Te Te Ni Te Te Ni Te", "substrate_atoms": 17, "positions_from_the_learned_potential_A": [[0.01, 0.0, 8.35], [1.93, 1.11, 9.11], [1.93, 1.11, 11.46], [0.01, 2.22, 12.24], [-0.0, 2.22, 14.59], [0.0, 0.0, 15.37], [0.0, 0.0, 17.72], [1.92, 1.11, 18.51], [1.92, 1.11, 20.86], [0.0, 2.22, 21.64], [0.0, 2.22, 23.99], [0.0, 0.0, 24.78], [1.91, 3.32, 27.13], [1.91, 1.11, 27.9], [1.91, 1.1, 30.26], [-0.01, 2.21, 31.01], [0.01, 0.01, 6.86], [1.91, 3.32, 46.9], [1.91, 1.1, 45.57], [-0.01, 2.21, 44.28], [1.91, 3.32, 41.54], [1.91, 1.1, 40.24], [-0.01, 2.21, 38.93], [1.9, 3.32, 36.25], [1.9, 1.1, 34.88], [-0.02, 2.21, 33.61]], "relaxed_positions_A": [[0.01, 0.0, 8.35], [1.93, 1.11, 9.11], [1.93, 1.11, 11.46], [0.01, 2.22, 12.24], [0.0, 2.22, 14.59], [0.0, 0.0, 15.37], [0.0, 0.0, 17.72], [1.92, 1.11, 18.51], [1.92, 1.11, 20.86], [0.0, 2.22, 21.64], [0.0, 2.22, 23.99], [0.0, 0.0, 24.78], [1.92, 3.32, 27.13], [1.91, 1.11, 27.91], [1.91, 1.11, 30.26], [-0.01, 2.22, 31.03], [0.01, 0.01, 6.86], [1.95, 3.3, 46.89], [1.95, 1.08, 45.56], [0.03, 2.19, 44.27], [1.94, 3.3, 41.53], [1.94, 1.08, 40.22], [0.02, 2.19, 38.92], [1.88, 3.33, 36.3], [1.88, 1.12, 34.92], [-0.03, 2.22, 33.64]], "largest_force_eV_per_A": 0.036}, "spins_of_the_dangling_bonds": ["from a start with parallel spins, and in our DFT code's spheres, the one atom with a dangling bond on Si's joining face keeps 0.25 µB when it's bare, and next to none in the joined cell", "spin on the dangling bonds of its joining face lowers Si's bare slab by 0.20 J/m², once it's relaxed again", "starting the dangling bonds with spin lowers the joined cell by next to nothing"], "notes_on_the_results": {"warnings": ["Alone, the slab of Si isn't fully reconstructed, and only its spins keep states out of the depths of its gap. Its bare levels, the dipole and the work may therefore be far from a real surface's, and so may the line-up where the crystals hardly bond.", "The Fermi level has reached r²SCAN's own conduction band, whose carriers hold it back, so the barriers are less sure. The edges are read just behind the relaxed atoms.", "The dangling bonds' spins were started only in the collinear ways that the method names, on structures that were found without them. r²SCAN often favours magnetism too much, and the real face may have none."]}, "run_times": ["structure search with the learned potential PET-MAD and D3 (26 atoms): 74 s on 16 vCPUs (AMD EPYC).", "r²SCAN+rVV10 potentials and edges of a bulk crystal in our DFT code (2 atoms): 5 s on 16 vCPUs (Intel Xeon).", "HSE06 band edges of a bulk crystal in our DFT code (2 atoms): 6 s on 16 vCPUs (Intel Xeon).", "r²SCAN+rVV10 relaxation of a slab in our DFT code, 3 runs (9 to 26 atoms): 18 to 53 s each on 16 vCPUs (AMD EPYC).", "r²SCAN+rVV10 single point of a slab in our DFT code, 3 runs (9 to 26 atoms): 14 to 35 s each on 16 vCPUs (AMD EPYC).", "r²SCAN+rVV10 single point of a slab, from further starts of its spins, in our DFT code, 3 runs (17 to 26 atoms): 22 to 261 s each on 16 vCPUs (AMD EPYC, Intel Xeon).", "r²SCAN+rVV10 relaxation of a slab, from further starts of its spins, in our DFT code (17 atoms): 51 s on 16 vCPUs (AMD EPYC).", "HSE06 band edges of Si, at listed points and over the zone, in our DFT code (2 atoms): 7 s on 16 vCPUs (AMD EPYC)."]}